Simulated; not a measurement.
{"formula": "Y3Mg2Pt3In", "space_group": "Amm2", "property": "Bader charges", "method": {"name": "r²SCAN, with Bader's analysis of the density", "program": "our DFT code", "known_error": "In our tests on over 100 crystals, our DFT code's and VASP's mean charges of an element differed by 0.01 e in the median, and by about 0.3 e at most, in perchlorates, where our DFT code's match a calculation with all the electrons."}, "notes": ["Sites are numbered by element in the order of the structure's list, and are given only where an element's atoms differ by 0.05 e or more.", "A Bader charge is not an oxidation state: in a salt it's usually smaller, and in an alloy it also counts how the atoms share the space.", "Our own script averages the atoms' charges, and gives any maximum of the density on a bond between two like atoms of a non-metal or metalloid to those atoms.", "Electrons between the atoms, as in an electride, count as an atom's unless the density has a maximum there.", "The values leave out spin–orbit coupling."], "values": {"mean_charges_e": {"Y": 1.7, "Mg": 1.47, "Pt": -2.64, "In": -0.13}, "charges_of_unlike_sites_e": {"Pt1": -2.84, "Pt2": -2.54}, "mean_basin_volumes_Å3": {"Y": 16.0, "Mg": 6.9, "Pt": 36.0, "In": 22.9}}, "structure": {"cell": {"a": 4.018, "b": 12.889, "c": 7.44}, "sites": [["Y", "2a", 0, 0, 0], ["Y", "4d", 0, 0.2027, 0.3788], ["Mg", "4e", 0.5, 0.1232, 0.7095], ["Pt", "2a", 0, 0, 0.5993], ["Pt", "4e", 0.5, 0.1693, 0.0821], ["In", "2b", 0.5, 0, 0.3383]], "relaxed_in": "r²SCAN", "starting_structure": "a guess, made by putting other elements into another crystal's structure, and relaxing or resizing it with learned potentials"}, "ground_state": {"method": "r²SCAN", "program": "our DFT code", "energy_above_hull_meV_per_atom": 5, "magnetic_order": "none"}, "run_times": {"this_property": ["Our DFT code, r²SCAN single point with Bader charges (9 atoms, 480 k-points): 37 s on 4 vCPUs (AMD EPYC)."]}}